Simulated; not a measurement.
{"material": "Fm-3m Co₂MnGa(100) on Fm-3m MgS(100)", "family": "metals on semiconductors and insulators", "design": {"substrate": "MgS", "film": "Co2MnGa", "fit": 1}, "method": "One abrupt interface between two stoichiometric slabs in vacuum, at 0 K, with the film strained to the substrate. Indices are on the axes of each space group's standard setting. Each crystal was relaxed beforehand in r²SCAN+rVV10 in VASP. The learned potential PET-MAD ranked its faces and endings, and with D3 chose the arrangement, and but for magnetic metals and some other magnets set the film's thinning and inner displacements and each slab's far face, which DFT holds as they are. r²SCAN+rVV10 in our DFT code (PAW, 480 eV, dipole correction) relaxed up to 6 Å on each side of the interface, and the same atoms of each slab alone, for up to three pairs of endings. The values are those of the pair with the highest work of separation less the cost of its two cuts, which is the potential's less what the bare slabs gain in DFT. Band edges are those of the unstrained bulk crystals in HSE06, plus any spin–orbit shift from r²SCAN in VASP, lined up by the atoms' potentials in each slab's middle, and followed to the interface along any field there.", "check_against_measurements": {"summary": "The barriers were compared with published measurements on 249 pairs, whatever face was measured and with a pair's two barriers related by its measured gap, and were 0.45 eV off for electrons and 0.53 for holes (root mean square), with the largest misses on wide gaps. Their differences between two substrates under one metal beat predicting none, though for electrons only narrowly without the gaps of over 5 eV, but those between two metals on one substrate didn't: they were 0.44 eV off against 0.38, though 70% of those measured at 0.2 eV or more had the right sign. The works were compared with those of 62 pairs, mostly from liquid drops on ceramics or glass and then raised by 28% (the median by which the solid metals' calculated surface energies exceed their liquids' measured surface tensions), and were 0.76 J/m² too high on average, most of all on nitrides, SiC and diamond, and their differences were worse than predicting none (1.04 against 0.54 J/m²). The dipole is unchecked. Where two metals' barriers were calculated to differ by 0.65 eV or more, the measured difference was typically a third of that, so a ranking of metals is the calculation's, and may not hold in real contacts. The 25 electron barriers that were calculated at 0.6 eV or less, with 1.5 eV or more for holes, were 0.5 eV too low on average. About a fifth of the library was added after this comparison: most of its magnets, ordered alloys and semimetals, every crystal of over 24 atoms, and those with Pr, Nd or a noble gas. Eleven electron barriers with those metals, seven of them Cr's, were then 0.77 eV off, or 0.43 without Cr on BN, which was 2.2 eV too low. Three more were stopped unfinished.", "properties": {"electron barrier": {"bar": "missed, with an error in a change of substrate of 0.63 eV, against a bar of 0.40 and 1.31 for predicting no change", "least_change_taken_as_resolved": "0.65 eV"}, "hole barrier": {"bar": "missed, with an error in a change of substrate of 0.80 eV, against a bar of 0.40 and 1.71 for predicting no change", "least_change_taken_as_resolved": "0.8 eV"}}, "failed": {"a barrier's change between two metals on one substrate": "an error of 0.44 eV, against a bar of 0.40 and 0.38 for predicting no change", "work of separation": "an error in a change of 1.04 J/m², against a bar of 0.45 and 0.54 for predicting no change"}}, "known_limit": "Against measurements of liquid metals on crystals with a gap, this method's works of separation did worse than predicting no change. They are those of ideal, clean faces, and can be many times the measured ones, above all on diamond, SiC and nitrides. Our DFT code often warns that a k-mesh, which is shifted off Γ, lacks the crystal's symmetry. For 107 bulk crystals with that warning, the HSE06 gaps were within 0.1 eV of VASP's. Its effect on the slabs is untested.", "warnings": ["r²SCAN often makes a magnetic metal's moments too large, as it may Co₂MnGa's.", "Nothing tests how far the two crystals would react in time, or whether this interface could be grown. Other faces, endings or oxygen contents can give very different values."], "substrate": {"formula": "MgS", "space_group": "Fm-3m", "lattice_lengths_A": [5.18, 5.18, 5.18], "face": "(100)", "cells_in_the_ending": 1, "outer_planes_before_relaxing": "MgS, MgS at 2.6 Å", "on_the_relaxed_bare_face": "each element's outermost atom lies at a depth of 0.0 Å for S and 0.2 Å for Mg", "hse06_gap_eV": 3.83, "r2scan_rvv10_gap_without_spin_orbit_coupling_eV": 3.46, "spin_orbit_coupling_included": false, "bare_ionisation_energy_eV": 5.99, "bare_electron_affinity_eV": 2.16}, "film": {"formula": "Co2MnGa", "space_group": "Fm-3m", "lattice_lengths_A": [5.66, 5.66, 5.66], "face": "(100)", "cells_in_the_ending": 1, "outer_planes_before_relaxing": "Co₂, MnGa at 1.4 Å, Co₂ at 2.8 Å", "on_the_relaxed_bare_face": "each element's outermost atom lies at a depth of 0.0 Å for Co, 1.5 Å for Ga and 1.5 Å for Mn", "note": "The lattice lengths are the unstrained crystal's, and the bare levels the strained film's.", "bare_work_function_eV": 4.41}, "fit": "4 cells of Co₂MnGa(100) on 5 of MgS(100), with [01-1] along [01-3], in 67.1 Å² and 150 atoms; the film is strained by +2.3% and +2.3% in the plane and −2.6% along its normal", "values": {"electron_barrier_eV": 0.55, "hole_barrier_eV": 3.28, "work_of_separation_J_per_m2": 1.39, "shortest_distance_across_A": 2.35, "interface_dipole_eV": 1.7}, "standard_errors": {}, "definitions": {"electron_barrier_eV": "The substrate's conduction edge less the Fermi level.", "hole_barrier_eV": "The Fermi level less the substrate's valence edge.", "work_of_separation_J_per_m2": "The energy to part the interface into two relaxed slabs, with the film still strained.", "shortest_distance_across_A": "The shortest distance between an atom of the substrate and one of the film.", "interface_dipole_eV": "How far joining raises the film's levels against the substrate's, from where a common vacuum level puts them."}, "search": ["the learned potential PET-MAD, with D3's dispersion, relaxed 32 placings of 2 pairs of endings, and has a work of separation of 1.68 J/m² for this one", "MgS ends, before relaxing and in one cell of its face, in MgS, MgS at 2.6 Å", "Co₂MnGa ends, before relaxing and in one cell of its face, in Co₂, MnGa at 1.4 Å, Co₂ at 2.8 Å", "the potential has no spin, and was given Ni in place of Co and Cr in place of Mn", "in the search, magnetic Co₂MnGa kept its bulk's structure throughout"], "other_endings": ["in the same DFT with Co₂MnGa ending in MnGa, Co₂ at 1.4 Å, MnGa at 2.8 Å, which ranks 0.81 J/m² behind: electron barrier 1.11 eV, hole barrier 2.72 eV, dipole +0.50 eV and work of separation 0.63 J/m², with a bare work function of 3.78 eV for Co₂MnGa and Ga–S nearest across (its joined cell's furthest atom, of Mn, moved 0.19 Å)"], "bonding": "shortest distance across 2.35 Å (Co–S, the film's atom first); contacts within 1.17 times their covalent radii and 0.7 Å of both atoms' shortest: Co–S 11.9 per nm² at 2.35–2.37 Å, Co–Mg 17.9 per nm² at 2.54–2.87 Å, Mn–S 1.5 per nm² at 2.59 Å, Mn–Mg 1.5 per nm² at 3.24 Å", "magnetism": ["bulk Co₂MnGa is ferromagnetic, with 0.8 µB on Co and 3.0 µB on Mn and 4.4 µB for each formula unit, which came lowest from 10 collinear starts in VASP's r²SCAN before it was relaxed, by 36 meV for each magnetic atom; longer and non-collinear orders weren't tried, and the real crystal's may differ", "in our DFT code's spheres, which differ from VASP's, its magnetic atoms nearest the interface have 1.5 to 1.7 µB on Co, against 1.9 µB on Co at the bare face; inside the slab they have 3.0 µB on Mn and 0.9 to 1.0 µB on Co", "with spins started as in the bulk, the joined cell has 103.7 µB, and its parts 105.5"], "moments_of_the_structures_atoms_bohr_magnetons": [-0.0, 0.0, 0.0, 0.0, -0.0, 0.0, 0.0, 0.0, 0.0, 0.0, 0.0, 0.0, -0.03, 0.0, 0.0, 0.0, 0.0, 0.0, -0.0, 0.0, 0.0, 0.0, -0.0, 0.0, 0.0, 0.0, -0.02, 0.0, -0.0, 0.0, 0.0, 0.0, -0.0, 0.0, 0.0, 0.0, -0.0, 0.0, 0.0, 0.0, -0.02, 0.0, -0.0, 0.0, 0.0, 0.0, -0.0, 0.0, -0.0, 0.0, -0.0, -0.0, 0.0, 0.0, -0.02, 0.03, -0.0, 0.0, 0.0, 0.0, -0.0, 0.0, 0.0, 0.0, -0.0, 0.0, 0.0, 0.0, -0.02, 0.0, 3.77, -0.08, 1.16, 1.16, 2.98, -0.08, 0.93, 0.93, 2.96, -0.08, 0.96, 0.96, 2.96, -0.08, 1.11, 1.11, 3.35, -0.08, 1.7, 1.7, 3.77, -0.08, 1.16, 1.16, 2.98, -0.08, 0.93, 0.92, 2.98, -0.08, 0.93, 0.96, 2.96, -0.08, 1.11, 1.1, 3.17, -0.08, 1.52, 1.7, 3.77, -0.08, 1.16, 1.16, 2.98, -0.08, 0.92, 0.93, 2.98, -0.08, 0.96, 0.93, 2.96, -0.08, 1.1, 1.11, 3.17, -0.08, 1.7, 1.52, 3.77, -0.08, 1.16, 1.16, 2.98, -0.08, 0.92, 0.92, 2.98, -0.08, 0.93, 0.93, 2.96, -0.08, 1.1, 1.1, 3.34, -0.08, 1.52, 1.52], "structure": {"cell_A": [[3.663, 7.326, 0.0], [-7.326, 3.663, 0.0], [0.0, 0.0, 43.2]], "symbols": "Mg S Mg S Mg S Mg S Mg S Mg S Mg S Mg S Mg S Mg S Mg S Mg S Mg S Mg S Mg S Mg S Mg S Mg S Mg S Mg S Mg S Mg S Mg S Mg S Mg S Mg S Mg S Mg S Mg S Mg S Mg S Mg S Mg S Mg S Mg S Mn Ga Co Co Mn Ga Co Co Mn Ga Co Co Mn Ga Co Co Mn Ga Co Co Mn Ga Co Co Mn Ga Co Co Mn Ga Co Co Mn Ga Co Co Mn Ga Co Co Mn Ga Co Co Mn Ga Co Co Mn Ga Co Co Mn Ga Co Co Mn Ga Co Co Mn Ga Co Co Mn Ga Co Co Mn Ga Co Co Mn Ga Co Co Mn Ga Co Co", "substrate_atoms": 70, "positions_from_the_learned_potential_A": [[-0.0, 7.32, 6.7], [-1.83, 5.49, 6.52], [-1.83, 5.49, 9.13], [-3.66, 7.32, 9.21], [-3.66, 3.66, 11.78], [-1.83, 5.49, 11.78], [-1.83, 5.49, 14.37], [-0.0, 3.66, 14.37], [-3.66, 3.66, 16.96], [-1.83, 5.49, 16.96], [-1.86, 5.49, 19.53], [-3.66, 3.66, 19.65], [-3.66, 3.67, 22.35], [-1.76, 5.55, 22.19], [-3.67, 3.66, 6.7], [-1.83, 9.15, 6.52], [-1.83, 9.16, 9.13], [-3.66, 10.99, 9.21], [-3.66, 7.33, 11.78], [-1.83, 9.16, 11.78], [-1.83, 9.16, 14.37], [-0.0, 7.33, 14.37], [-3.66, 7.33, 16.96], [-1.83, 9.16, 16.96], [-1.8, 9.17, 19.53], [-3.69, 7.37, 19.58], [-3.63, 7.15, 22.04], [-1.9, 9.1, 22.19], [-3.67, 7.32, 6.7], [-5.5, 5.49, 6.52], [-5.49, 5.49, 9.13], [-0.0, 3.66, 9.21], [0.0, 0.0, 11.78], [-5.49, 5.49, 11.78], [-5.49, 5.49, 14.37], [-3.66, 3.66, 14.37], [0.0, 0.0, 16.96], [-5.49, 5.49, 16.96], [-5.49, 5.47, 19.53], [3.63, 7.29, 19.58], [-7.15, 3.69, 22.05], [-5.55, 5.56, 22.19], [3.66, 7.32, 6.7], [1.83, 5.49, 6.52], [1.83, 5.49, 9.13], [-0.0, 7.32, 9.21], [-0.0, 3.66, 11.78], [1.83, 5.49, 11.78], [1.83, 5.49, 14.37], [-3.66, 7.33, 14.37], [-0.0, 3.66, 16.96], [1.83, 5.49, 16.96], [1.83, 5.5, 19.37], [0.04, 3.7, 19.58], [-0.17, 3.64, 22.05], [1.83, 5.49, 23.13], [-0.0, 3.66, 6.7], [-1.83, 1.83, 6.52], [-1.83, 1.83, 9.13], [-3.66, 3.66, 9.21], [-0.0, 7.33, 11.78], [-1.83, 1.83, 11.78], [-1.83, 1.83, 14.37], [-0.0, 0.0, 14.37], [-0.0, 7.33, 16.96], [-1.83, 1.83, 16.96], [-1.84, 1.86, 19.53], [0.03, 7.29, 19.58], [-0.02, 7.5, 22.05], [-1.77, 1.77, 22.19], [-3.66, 3.66, 36.68], [-2.75, 10.07, 36.68], [-1.83, 2.75, 35.3], [-0.92, 9.16, 35.3], [-2.75, 10.07, 33.92], [-3.66, 3.66, 33.92], [-0.92, 9.16, 32.54], [-5.5, 4.58, 32.54], [-3.66, 3.66, 31.16], [-2.75, 10.07, 31.16], [-5.5, 4.58, 29.79], [-0.92, 9.16, 29.79], [-2.75, 10.07, 28.41], [-3.66, 3.66, 28.41], [-0.92, 9.16, 27.03], [-5.5, 4.58, 27.03], [-3.66, 3.66, 25.65], [-2.75, 10.07, 25.65], [-5.5, 4.58, 24.27], [-0.92, 9.16, 24.27], [-1.83, 7.33, 36.68], [-4.58, 6.41, 36.68], [-0.0, 6.41, 35.3], [-2.75, 5.49, 35.3], [-4.58, 6.41, 33.92], [-1.83, 7.33, 33.92], [-2.75, 5.49, 32.54], [-3.66, 8.24, 32.54], [-1.83, 7.33, 31.16], [-4.58, 6.41, 31.16], [-3.66, 8.24, 29.79], [-2.75, 5.49, 29.79], [-4.58, 6.41, 28.41], [-1.83, 7.33, 28.41], [-2.75, 5.49, 27.03], [-3.66, 8.24, 27.03], [-1.83, 7.33, 25.65], [-4.58, 6.41, 25.65], [-3.66, 8.24, 24.27], [-2.75, 5.49, 24.27], [-0.0, 1.83, 36.68], [0.91, 8.24, 36.68], [-5.5, 4.58, 35.3], [2.75, 7.33, 35.3], [0.91, 8.24, 33.92], [-0.0, 1.83, 33.92], [2.75, 7.33, 32.54], [-1.83, 2.75, 32.54], [-0.0, 1.83, 31.16], [0.91, 8.24, 31.16], [-1.83, 2.75, 29.79], [2.75, 7.33, 29.79], [0.91, 8.24, 28.41], [-0.0, 1.83, 28.41], [2.75, 7.33, 27.03], [-1.83, 2.75, 27.03], [-0.0, 1.83, 25.65], [0.91, 8.24, 25.65], [-1.83, 2.75, 24.27], [2.75, 7.33, 24.27], [1.83, 5.49, 36.68], [-0.92, 4.58, 36.68], [-3.66, 8.24, 35.3], [0.91, 3.66, 35.3], [-0.92, 4.58, 33.92], [1.83, 5.49, 33.92], [0.91, 3.66, 32.54], [-0.0, 6.41, 32.54], [1.83, 5.49, 31.16], [-0.92, 4.58, 31.16], [-0.0, 6.41, 29.79], [0.91, 3.66, 29.79], [-0.92, 4.58, 28.41], [1.83, 5.49, 28.41], [0.91, 3.66, 27.03], [-0.0, 6.41, 27.03], [1.83, 5.49, 25.65], [-0.92, 4.58, 25.65], [-0.0, 6.41, 24.27], [0.91, 3.66, 24.27]], "relaxed_positions_A": [[-0.0, 7.32, 6.7], [-1.83, 5.49, 6.52], [-1.83, 5.49, 9.13], [-3.66, 7.32, 9.21], [-3.66, 3.66, 11.78], [-1.83, 5.49, 11.78], [-1.83, 5.49, 14.37], [0.0, 3.66, 14.37], [-3.66, 3.66, 16.96], [-1.83, 5.49, 16.96], [-1.85, 5.48, 19.57], [-3.66, 3.66, 19.59], [-3.66, 3.66, 22.52], [-1.72, 5.52, 22.13], [-3.67, 3.66, 6.7], [-1.83, 9.15, 6.52], [-1.83, 9.16, 9.13], [-3.66, 10.99, 9.21], [-3.66, 7.33, 11.78], [-1.83, 9.16, 11.78], [-1.83, 9.16, 14.37], [0.0, 7.33, 14.37], [-3.66, 7.33, 16.96], [-1.83, 9.16, 16.96], [-1.81, 9.17, 19.57], [-3.69, 7.36, 19.56], [-3.61, 7.16, 22.11], [-1.94, 9.13, 22.13], [-3.67, 7.32, 6.7], [-5.5, 5.49, 6.52], [-5.49, 5.49, 9.13], [-0.0, 3.66, 9.21], [0.0, 0.0, 11.78], [-5.49, 5.49, 11.78], [-5.49, 5.49, 14.37], [-3.66, 3.66, 14.37], [0.0, 0.0, 16.96], [-5.49, 5.49, 16.96], [-5.48, 5.47, 19.57], [3.63, 7.3, 19.56], [-7.17, 3.72, 22.11], [-5.52, 5.6, 22.13], [3.66, 7.32, 6.7], [1.83, 5.49, 6.52], [1.83, 5.49, 9.13], [-0.0, 7.32, 9.21], [0.0, 3.66, 11.78], [1.83, 5.49, 11.78], [1.83, 5.49, 14.37], [-3.66, 7.33, 14.37], [0.0, 3.66, 16.96], [1.83, 5.49, 16.96], [1.83, 5.49, 19.44], [0.04, 3.69, 19.56], [-0.16, 3.6, 22.11], [1.83, 5.49, 23.2], [-0.0, 3.66, 6.7], [-1.83, 1.83, 6.52], [-1.83, 1.83, 9.13], [-3.66, 3.66, 9.21], [0.0, 7.33, 11.78], [-1.83, 1.83, 11.78], [-1.83, 1.83, 14.37], [0.0, 0.0, 14.37], [0.0, 7.33, 16.96], [-1.83, 1.83, 16.96], [-1.84, 1.85, 19.57], [0.03, 7.29, 19.56], [-0.06, 7.49, 22.11], [-1.8, 1.72, 22.13], [-3.67, 3.66, 36.84], [-2.75, 10.07, 36.84], [-1.83, 2.75, 35.46], [-0.92, 9.16, 35.46], [-2.75, 10.07, 34.09], [-3.67, 3.66, 34.09], [-0.92, 9.16, 32.71], [-5.5, 4.58, 32.71], [-3.67, 3.66, 31.33], [-2.75, 10.07, 31.33], [-5.5, 4.58, 29.95], [-0.92, 9.16, 29.95], [-2.75, 10.1, 28.56], [-3.67, 3.66, 28.58], [-0.94, 9.18, 27.18], [-5.47, 4.6, 27.18], [-3.67, 3.66, 25.76], [-2.79, 10.2, 25.8], [-5.55, 4.68, 24.29], [-1.02, 9.1, 24.29], [-1.83, 7.32, 36.84], [-4.58, 6.41, 36.84], [-0.0, 6.41, 35.46], [-2.75, 5.49, 35.46], [-4.58, 6.41, 34.09], [-1.83, 7.32, 34.09], [-2.75, 5.49, 32.71], [-3.67, 8.24, 32.71], [-1.83, 7.32, 31.33], [-4.58, 6.41, 31.33], [-3.67, 8.24, 29.95], [-2.75, 5.49, 29.95], [-4.56, 6.41, 28.56], [-1.83, 7.32, 28.58], [-2.72, 5.47, 27.18], [-3.64, 8.28, 27.18], [-1.83, 7.32, 25.85], [-4.45, 6.45, 25.8], [-3.54, 8.43, 24.32], [-2.65, 5.55, 24.29], [-0.0, 1.83, 36.84], [0.91, 8.24, 36.84], [-5.5, 4.58, 35.46], [2.74, 7.32, 35.46], [0.91, 8.24, 34.09], [-0.0, 1.83, 34.09], [2.74, 7.32, 32.71], [-1.83, 2.75, 32.71], [-0.0, 1.83, 31.33], [0.91, 8.24, 31.33], [-1.83, 2.75, 29.95], [2.74, 7.32, 29.95], [0.89, 8.24, 28.56], [-0.0, 1.83, 28.58], [2.7, 7.35, 27.18], [-1.86, 2.72, 27.18], [-0.0, 1.83, 25.85], [0.78, 8.2, 25.8], [-1.78, 2.65, 24.29], [2.56, 7.45, 24.31], [1.83, 5.49, 36.84], [-0.92, 4.58, 36.84], [-3.67, 8.24, 35.46], [0.91, 3.66, 35.46], [-0.92, 4.58, 34.09], [1.83, 5.49, 34.09], [0.91, 3.66, 32.71], [-0.0, 6.41, 32.71], [1.83, 5.49, 31.33], [-0.92, 4.58, 31.33], [-0.0, 6.41, 29.95], [0.91, 3.66, 29.95], [-0.91, 4.55, 28.56], [1.83, 5.49, 28.57], [0.96, 3.64, 27.18], [-0.03, 6.37, 27.18], [1.83, 5.49, 25.8], [-0.88, 4.45, 25.8], [-0.13, 6.22, 24.31], [1.1, 3.53, 24.32]], "largest_force_eV_per_A": 0.078}, "run_times": ["structure search with the learned potential PET-MAD and D3 (150 atoms): 172 s on 16 vCPUs (AMD EPYC).", "r²SCAN+rVV10 potentials and edges of a bulk crystal in our DFT code (2 atoms): 3 s on 16 vCPUs (AMD EPYC).", "HSE06 band edges of a bulk crystal in our DFT code (2 atoms): 4 s on 16 vCPUs (AMD EPYC).", "r²SCAN+rVV10 relaxation of a slab in our DFT code, 6 runs (70 to 150 atoms): 21 to 4,459 s each on 16 vCPUs (AMD EPYC, Intel Xeon).", "r²SCAN+rVV10 single point of a slab in our DFT code, 2 runs (150 atoms): 693 to 1,150 s each on 60 vCPUs (AMD EPYC, Intel Xeon).", "r²SCAN+rVV10 single point of a slab in our DFT code, 3 runs (70 to 80 atoms): 38 to 1,255 s each on 16 vCPUs (AMD EPYC, Intel Xeon)."]}